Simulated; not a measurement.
{"material": "Pm-3m TbMg(100) on Pnma MoO₃(100)", "family": "metals on semiconductors and insulators", "design": {"substrate": "MoO3", "film": "TbMg", "fit": 1}, "method": "One abrupt interface between two stoichiometric slabs in vacuum, at 0 K, with the film strained to the substrate. Indices are on the axes of each space group's standard setting. Each crystal was relaxed beforehand in r²SCAN+rVV10 in VASP. The learned potential PET-MAD ranked its faces and endings, and with D3 chose the arrangement, and but for magnetic metals and some other magnets set the film's thinning and inner displacements and each slab's far face, which DFT holds as they are. r²SCAN+rVV10 in our DFT code (PAW, 480 eV, dipole correction) relaxed up to 6 Å on each side of the interface, and the same atoms of each slab alone, for up to three pairs of endings. The values are those of the pair with the highest work of separation less the cost of its two cuts, which is the potential's less what the bare slabs gain in DFT. Band edges are those of the unstrained bulk crystals in HSE06, plus any spin–orbit shift from r²SCAN in VASP, lined up by the atoms' potentials in each slab's middle, and followed to the interface along any field there.", "check_against_measurements": {"summary": "The barriers were compared with published measurements on 249 pairs, whatever face was measured and with a pair's two barriers related by its measured gap, and were 0.45 eV off for electrons and 0.53 for holes (root mean square), with the largest misses on wide gaps. Their differences between two substrates under one metal beat predicting none, though for electrons only narrowly without the gaps of over 5 eV, but those between two metals on one substrate didn't: they were 0.44 eV off against 0.38, though 70% of those measured at 0.2 eV or more had the right sign. The works were compared with those of 62 pairs, mostly from liquid drops on ceramics or glass and then raised by 28% (the median by which the solid metals' calculated surface energies exceed their liquids' measured surface tensions), and were 0.76 J/m² too high on average, most of all on nitrides, SiC and diamond, and their differences were worse than predicting none (1.04 against 0.54 J/m²). The dipole is unchecked. Where two metals' barriers were calculated to differ by 0.65 eV or more, the measured difference was typically a third of that, so a ranking of metals is the calculation's, and may not hold in real contacts. The 25 electron barriers that were calculated at 0.6 eV or less, with 1.5 eV or more for holes, were 0.5 eV too low on average. About a fifth of the library was added after this comparison: most of its magnets, ordered alloys and semimetals, every crystal of over 24 atoms, and those with Pr, Nd or a noble gas. Eleven electron barriers with those metals, seven of them Cr's, were then 0.77 eV off, or 0.43 without Cr on BN, which was 2.2 eV too low. Three more were stopped unfinished.", "properties": {"electron barrier": {"bar": "missed, with an error in a change of substrate of 0.63 eV, against a bar of 0.40 and 1.31 for predicting no change", "least_change_taken_as_resolved": "0.65 eV"}, "hole barrier": {"bar": "missed, with an error in a change of substrate of 0.80 eV, against a bar of 0.40 and 1.71 for predicting no change", "least_change_taken_as_resolved": "0.8 eV"}}, "failed": {"a barrier's change between two metals on one substrate": "an error of 0.44 eV, against a bar of 0.40 and 0.38 for predicting no change", "work of separation": "an error in a change of 1.04 J/m², against a bar of 0.45 and 0.54 for predicting no change"}}, "known_limit": "Against measurements of liquid metals on crystals with a gap, this method's works of separation did worse than predicting no change. They are those of ideal, clean faces, and can be many times the measured ones, above all on diamond, SiC and nitrides. Where our DFT code holds a lanthanide's 4f shell in the core, it uses pslibrary's PAW files with an added f projector. That projector was set by agreement with VASP, so a repeat in VASP isn't wholly independent.", "warnings": ["The 4f electrons of Tb are held in the core, as for a trivalent atom, by pslibrary's PAW files with an added f projector that was set by agreement with VASP.", "Nothing tests how far the two crystals would react in time, or whether this interface could be grown. Other faces, endings or oxygen contents can give very different values."], "caution": "Some of these results are doubtful; see the notes after them.", "substrate": {"formula": "MoO3", "space_group": "Pnma", "lattice_lengths_A": [13.616, 3.687, 3.901], "face": "(100)", "cells_in_the_ending": 1, "outer_planes_before_relaxing": "O, MoO at 1.8 Å, O at 2.2 Å", "on_the_relaxed_bare_face": "each element's outermost atom lies at a depth of 0.0 Å for O and 1.7 Å for Mo", "hse06_gap_eV": 3.2, "r2scan_rvv10_gap_without_spin_orbit_coupling_eV": 2.25, "spin_orbit_coupling_included": true, "bare_ionisation_energy_eV": 9.58, "bare_electron_affinity_eV": 6.37}, "film": {"formula": "TbMg", "space_group": "Pm-3m", "lattice_lengths_A": [3.788, 3.788, 3.788], "face": "(100)", "cells_in_the_ending": 1, "outer_planes_before_relaxing": "Tb, Mg at 1.9 Å", "on_the_relaxed_bare_face": "each element's outermost atom lies at a depth of 0.0 Å for Tb and 1.8 Å for Mg", "note": "The lattice lengths are the unstrained crystal's, and the bare levels the strained film's.", "bare_work_function_eV": 2.91}, "fit": "1 cell of TbMg(100) on 1 of MoO₃(100), with [001] along [010], in 14.4 Å² and 32 atoms; the film is strained by +3.0% and −2.7% in the plane and −0.1% along its normal", "values": {"electron_barrier_eV": 0.06, "hole_barrier_eV": 3.15, "work_of_separation_J_per_m2": 5.85, "shortest_distance_across_A": 1.97, "interface_dipole_eV": -3.52}, "standard_errors": {"electron_barrier_eV": 0.2, "hole_barrier_eV": 0.2, "interface_dipole_eV": 0.2}, "definitions": {"electron_barrier_eV": "The substrate's conduction edge less the Fermi level.", "hole_barrier_eV": "The Fermi level less the substrate's valence edge.", "work_of_separation_J_per_m2": "The energy to part the interface into two relaxed slabs, with the film still strained.", "shortest_distance_across_A": "The shortest distance between an atom of the substrate and one of the film.", "interface_dipole_eV": "How far joining raises the film's levels against the substrate's, from where a common vacuum level puts them.", "standard_errors": "Rough allowances for tied endings, a field in a slab, charge in r²SCAN's bands or a semimetal's gap on the k-mesh. They aren't statistical, and leave out the method's own error."}, "search": ["the learned potential PET-MAD, with D3's dispersion, relaxed 32 placings of 2 pairs of endings, and has a work of separation of 5.88 J/m² for this one", "MoO₃ ends, before relaxing and in one cell of its face, in O, MoO at 1.8 Å, O at 2.2 Å", "TbMg ends, before relaxing and in one cell of its face, in Tb, Mg at 1.9 Å", "the potential has no spin, and was given Y in place of Tb"], "other_endings": [], "bonding": "shortest distance across 1.97 Å (Mg–O, the film's atom first); contacts within 1.17 times their covalent radii and 0.7 Å of both atoms' shortest: Mg–O 7.0 per nm² at 1.97 Å, Tb–O 41.7 per nm² at 2.32–2.57 Å", "structure": {"cell_A": [[3.687, 0.0, 0.0], [0.0, 3.901, 0.0], [0.0, 0.0, 48.0]], "symbols": "O Mo O O O O Mo O O Mo O O O O Mo O O Mo O O O O Mo O Mg Tb Mg Tb Mg Tb Mg Tb", "substrate_atoms": 24, "positions_from_the_learned_potential_A": [[0.92, 0.11, 7.16], [0.92, 0.28, 8.82], [0.92, 2.02, 9.03], [2.76, 3.89, 9.36], [0.92, 0.0, 11.2], [2.76, 1.88, 11.5], [2.76, 3.61, 11.72], [2.77, 3.77, 13.39], [0.92, 1.82, 13.98], [0.92, 1.65, 15.65], [0.92, 3.82, 15.87], [2.77, 1.95, 16.18], [0.92, 1.95, 18.0], [2.77, 0.08, 18.31], [2.77, 2.25, 18.53], [2.77, 2.08, 20.2], [0.92, 0.13, 20.79], [0.93, 0.18, 22.44], [0.93, 2.06, 22.72], [2.77, 0.11, 23.26], [0.97, 0.06, 25.3], [2.71, 2.01, 25.74], [2.81, 0.06, 25.3], [3.12, 0.06, 27.4], [2.91, 0.05, 40.84], [1.07, 2.0, 38.89], [2.92, 0.05, 36.98], [1.07, 2.0, 35.1], [2.91, 0.05, 33.21], [1.06, 2.0, 31.31], [2.9, 0.05, 29.38], [0.83, 2.0, 27.06]], "relaxed_positions_A": [[0.92, 0.11, 7.16], [0.92, 0.28, 8.82], [0.92, 2.02, 9.03], [2.76, 3.89, 9.36], [0.92, 0.0, 11.2], [2.76, 1.88, 11.5], [2.76, 3.61, 11.72], [2.77, 3.77, 13.39], [0.92, 1.82, 13.98], [0.92, 1.65, 15.65], [0.92, 3.82, 15.87], [2.77, 1.95, 16.18], [0.92, 1.95, 18.0], [2.77, 0.08, 18.31], [2.77, 2.25, 18.53], [2.77, 2.08, 20.2], [0.92, 0.13, 20.79], [0.9, 0.14, 22.44], [0.89, 2.09, 22.74], [2.74, 0.13, 23.19], [0.98, 0.13, 25.24], [2.79, 2.08, 25.42], [2.83, 0.13, 25.25], [3.19, 0.12, 27.34], [2.97, 0.12, 40.82], [1.12, 2.07, 38.87], [2.97, 0.12, 36.96], [1.12, 2.07, 35.08], [2.97, 0.12, 33.19], [1.12, 2.07, 31.31], [2.95, 0.12, 29.29], [0.88, 2.08, 26.91]], "largest_force_eV_per_A": 0.052}, "notes_on_the_results": {"warnings": ["The Fermi level has reached r²SCAN's own conduction band, whose carriers hold it back, so the barriers are less sure. The edges are read just behind the relaxed atoms."]}, "run_times": ["structure search with the learned potential PET-MAD and D3 (32 atoms): 102 s on 16 vCPUs (Intel Xeon).", "r²SCAN+rVV10 potentials and edges of a bulk crystal in our DFT code (16 atoms): 6 s on 16 vCPUs (AMD EPYC).", "HSE06 band edges of a bulk crystal in our DFT code (16 atoms): 13 s on 16 vCPUs (Intel Xeon).", "r²SCAN+rVV10 relaxation of a slab in our DFT code, 3 runs (8 to 32 atoms): 25 to 166 s each on 16 vCPUs (Intel Xeon).", "r²SCAN+rVV10 single point of a slab in our DFT code, 3 runs (8 to 32 atoms): 13 to 78 s each on 16 vCPUs (Intel Xeon)."]}